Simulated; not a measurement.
{"material": "Aea2 Si₂CN₄(100) on I23 Bi₁₂SiO₂₀(100)", "family": "junctions of semiconductors and insulators", "design": {"substrate": "Bi12SiO20", "film": "Si2CN4", "fit": 1}, "method": "One abrupt interface between two stoichiometric slabs in vacuum, at 0 K, with the film strained to the substrate. Indices are on the axes of each space group's standard setting. Each crystal was relaxed beforehand in r²SCAN+rVV10 in VASP. The learned potential PET-MAD ranked its faces and endings, and with D3 chose the arrangement, and but for magnetic metals and some other magnets set the film's thinning and inner displacements and each slab's far face, which DFT holds as they are. r²SCAN+rVV10 in our DFT code (PAW, 480 eV, dipole correction) relaxed up to 6 Å on each side of the interface, and the same atoms of each slab alone, for up to three pairs of endings. The values are those of the pair with the highest work of separation less the cost of its two cuts, which is the potential's less what the bare slabs gain in DFT. That pair's bare substrate is then looked up in a table, made once beforehand, of the slabs that this library's calculations relaxed for the same cut of that face. The lowest in the same cell and on the same k-mesh is taken, unless one on another mesh, or in a smaller cell that tiles this one, is clearly lower. Any with more paired anions is passed over. The table's slab is run as it stands, in this cell and on this k-mesh, and here it's 0.13 J/m² lower than the search's own. So the work of separation, the substrate's bare levels and the dipole are that slab's. The bare film is the search's own, and may not be its lowest. The field that carries the joined cell's band edges to the interface is still fitted with the search's own slab. Band edges are those of the unstrained bulk crystals in HSE06, plus any spin–orbit shift, lined up by the atoms' potentials in each slab's middle, and followed to the interface along any field there. The spin–orbit shifts of Bi₁₂SiO₂₀ are HSE06's own, on that build. They're how far the whole zone's edges move, against the mean potential, when the coupling is turned on.", "check_against_measurements": {"summary": "The valence offsets were compared with published measurements on 103 pairs, whatever face was measured, and the conduction offsets on 40, many of them derived from measured gaps. They were 0.91 and 0.93 eV off (root mean square). Half of the valence offsets were within 0.38 eV, but 19 missed by over 1 eV, and the worst by 3.9 eV. Sorted afterwards, those with a face that is said to be made neutral by a partly filled plane, or with a warning of a field, did no better than predicting no change, and those with a gap of over 6 eV were about 1.2 eV off. The work and the dipole are unchecked. About a fifth of the library was added after this comparison: most of its magnets, ordered alloys and semimetals, every crystal of over 24 atoms, and those with Pr, Nd or a noble gas.", "properties": {"valence offset": {"bar": "missed, with a mean error in a change of 0.92 eV, against a bar of 0.35 and 1.76 for predicting no change", "least_change_taken_as_resolved": "0.95 eV"}, "conduction offset": {"bar": "missed, with a mean error in a change of 0.70 eV, against a bar of 0.35 and 1.42 for predicting no change", "least_change_taken_as_resolved": "0.95 eV"}}}, "known_limit": "Our DFT code often warns that a k-mesh, which is shifted off Γ, lacks the crystal's symmetry. For 107 bulk crystals with that warning, the HSE06 gaps were within 0.1 eV of VASP's. Its effect on the slabs is untested.", "warnings": ["Only those faces of Bi₁₂SiO₂₀ that have small cells were tried, so it may have one of lower energy.", "Nothing tests how far the two crystals would react in time, or whether this interface could be grown. Other faces, endings or oxygen contents can give very different values."], "caution": "Some of these results are doubtful; see the notes after them.", "substrate": {"formula": "Bi12SiO20", "space_group": "I23", "lattice_lengths_A": [10.07, 10.07, 10.07], "face": "(100)", "cells_in_the_ending": 1, "outer_planes_before_relaxing": "O₂, Bi₄O₂ at 0.5 Å, O₄ at 1.2 Å, Bi₄O₂ at 1.8 Å", "on_the_relaxed_bare_face": "each element's outermost atom lies at a depth of 0.0 Å for Bi, 0.3 Å for O and 3.9 Å for Si", "hse06_gap_eV": 3.2, "r2scan_rvv10_gap_without_spin_orbit_coupling_eV": 2.82, "spin_orbit_coupling_included": true, "bare_ionisation_energy_eV": null, "bare_electron_affinity_eV": null}, "film": {"formula": "Si2CN4", "space_group": "Aea2", "lattice_lengths_A": [5.447, 13.937, 4.835], "face": "(100)", "cells_in_the_ending": 1, "outer_planes_before_relaxing": "SiN, CN₂ at 0.7 Å, SiN at 1.3 Å, SiN at 2.8 Å", "on_the_relaxed_bare_face": "each element's outermost atom lies at a depth of 0.0 Å for N, 0.5 Å for Si and 0.6 Å for C", "note": "The lattice lengths are the unstrained crystal's, and the bare levels the strained film's.", "hse06_gap_eV": 5.76, "r2scan_rvv10_gap_without_spin_orbit_coupling_eV": 4.9, "spin_orbit_coupling_included": false, "bare_ionisation_energy_eV": 7.74, "bare_electron_affinity_eV": 1.98}, "fit": "3 cells of Si₂CN₄(100) on 1 of Bi₁₂SiO₂₀(100), with [01-3] along [001], in 101.4 Å² and 279 atoms; the film is strained by +2.2% and −1.8% in the plane and −0.8% along its normal", "values": {"valence_offset_eV": 0.36, "conduction_offset_eV": 2.93, "work_of_separation_J_per_m2": 1.37, "shortest_distance_across_A": 1.64, "interface_dipole_eV": null, "alignment": "staggered (type II), with the lower conduction edge in Bi₁₂SiO₂₀ and the higher valence edge in Si₂CN₄"}, "standard_errors": {}, "definitions": {"valence_offset_eV": "The film's valence edge less the substrate's.", "conduction_offset_eV": "The film's conduction edge less the substrate's.", "work_of_separation_J_per_m2": "The energy to part the interface into two relaxed slabs, with the film still strained.", "shortest_distance_across_A": "The shortest distance between an atom of the substrate and one of the film.", "interface_dipole_eV": "How far joining raises the film's levels against the substrate's, from where a common vacuum level puts them."}, "search": ["the learned potential PET-MAD, with D3's dispersion, relaxed 64 placings of 2 pairs of endings, and has a work of separation of 1.54 J/m² for this one, against its own bare slabs", "Bi₁₂SiO₂₀ ends, before relaxing and in one cell of its face, in O₂, Bi₄O₂ at 0.5 Å, O₄ at 1.2 Å, Bi₄O₂ at 1.8 Å", "Si₂CN₄ ends, before relaxing and in one cell of its face, in SiN, CN₂ at 0.7 Å, SiN at 1.3 Å, SiN at 2.8 Å"], "other_endings": ["with Bi₁₂SiO₂₀ ending in O₂, Bi₄SiO₄ at 1.0 Å, O₂ at 1.9 Å, O₂ at 2.3 Å, the search's own cells rank 0.14 J/m² behind in the same DFT, and that pair was taken no further"], "bonding": "shortest distance across 1.64 Å (Si–O, the film's atom first); contacts within 1.17 times their covalent radii and 0.7 Å of both atoms' shortest: Si–O 3.0 per nm² at 1.64–1.68 Å, N–Bi 2.0 per nm² at 2.10–2.37 Å", "structure": {"cell_A": [[10.07, 0.0, 0.0], [0.0, 10.07, 0.0], [0.0, 0.0, 51.84]], "symbols": "O O Bi Bi O O Si O O Bi Bi O O O O Bi Bi Bi Bi O O O O O O O O Bi Bi Bi Bi O O O O Bi Bi O O Si O O Bi Bi O O O O Bi Bi Bi Bi O O O O O O O O Bi Bi Bi Bi O O O O Bi Bi O O Si O O Bi Bi O O O O Bi Bi Bi Bi O O O O O O O O Bi Bi Bi Bi O O O O Bi Bi O O Si O O Bi Bi O O O O Bi Bi Bi Bi O O O O O O O O Bi Bi Bi Bi O O N Si N C N Si N N Si N C N Si N N Si N C N Si N N Si N C N Si N N Si N C N Si N N Si N C N Si N N Si N C N Si N N Si N C N Si N N Si N C N Si N N Si N C N Si N N Si N C N Si N N Si N C N Si N N Si N C N Si N N Si N C N Si N N Si N C N Si N N Si N C N Si N N Si N C N Si N N Si N C N Si N N Si N C N Si N N Si N C N Si N N Si N C N Si N", "substrate_atoms": 132, "positions_from_the_learned_potential_A": [[1.05, 0.92, 6.66], [9.02, 9.15, 6.66], [8.55, 3.18, 7.75], [1.53, 6.9, 7.76], [6.21, 7.88, 7.44], [3.87, 2.19, 7.44], [0.0, 10.07, 7.48], [3.35, 7.79, 7.93], [6.72, 2.29, 7.93], [1.94, 2.8, 7.36], [8.13, 7.27, 7.37], [0.87, 9.04, 8.45], [9.2, 1.03, 8.45], [7.61, 5.08, 8.57], [2.47, 5.0, 8.57], [6.78, 9.98, 9.08], [3.29, 0.09, 9.08], [4.93, 6.88, 9.01], [5.15, 3.19, 9.02], [8.15, 8.01, 9.37], [1.92, 2.06, 9.37], [9.56, 3.5, 9.68], [0.52, 6.58, 9.69], [4.96, 1.32, 9.95], [5.11, 8.76, 9.95], [3.22, 6.86, 10.6], [6.86, 3.22, 10.6], [9.92, 8.38, 10.62], [0.15, 1.69, 10.62], [2.03, 5.13, 10.64], [8.04, 4.95, 10.64], [2.48, 9.91, 11.04], [7.59, 0.16, 11.04], [6.05, 5.95, 11.48], [4.03, 4.12, 11.48], [3.28, 8.24, 12.27], [6.79, 1.83, 12.27], [1.34, 2.56, 12.28], [8.73, 7.51, 12.28], [5.04, 5.04, 12.42], [8.73, 2.56, 12.55], [1.34, 7.51, 12.55], [6.79, 8.24, 12.56], [3.28, 1.83, 12.56], [5.99, 4.08, 13.37], [4.08, 5.99, 13.37], [2.48, 0.13, 13.76], [7.59, 9.94, 13.76], [1.83, 4.89, 14.18], [8.24, 5.18, 14.18], [9.92, 1.76, 14.24], [0.15, 8.31, 14.24], [3.05, 3.05, 14.4], [7.02, 7.02, 14.4], [4.9, 8.73, 14.89], [5.17, 1.34, 14.89], [9.94, 6.38, 14.98], [0.13, 3.69, 14.98], [8.08, 1.99, 15.46], [1.99, 8.08, 15.46], [4.89, 3.28, 15.62], [5.18, 6.79, 15.62], [6.86, 0.15, 15.69], [3.21, 9.92, 15.69], [7.51, 4.9, 16.11], [2.56, 5.17, 16.11], [0.95, 0.95, 16.5], [9.12, 9.12, 16.5], [8.31, 3.21, 17.31], [1.76, 6.86, 17.31], [6.38, 7.59, 17.32], [3.69, 2.48, 17.32], [0.0, 0.0, 17.45], [3.69, 7.59, 17.58], [6.38, 2.48, 17.58], [1.76, 3.21, 17.6], [8.31, 6.86, 17.6], [0.95, 9.12, 18.4], [9.12, 0.95, 18.4], [7.51, 5.17, 18.79], [2.56, 4.9, 18.79], [6.86, 9.92, 19.21], [3.21, 0.15, 19.21], [4.89, 6.79, 19.28], [5.18, 3.28, 19.28], [8.08, 8.08, 19.44], [1.99, 1.99, 19.44], [9.94, 3.69, 19.93], [0.13, 6.38, 19.93], [4.9, 1.34, 20.01], [5.17, 8.73, 20.01], [3.05, 7.02, 20.5], [7.02, 3.05, 20.5], [9.92, 8.31, 20.66], [0.15, 1.76, 20.66], [1.83, 5.18, 20.73], [8.24, 4.89, 20.73], [2.47, 9.86, 21.15], [7.64, 0.17, 21.13], [6.06, 6.03, 21.37], [4.1, 4.16, 21.38], [3.47, 8.28, 22.29], [6.74, 1.79, 22.29], [1.28, 2.48, 22.42], [9.03, 7.76, 22.57], [5.17, 5.03, 22.29], [8.66, 2.43, 22.75], [1.66, 7.51, 23.04], [7.16, 8.03, 23.4], [3.28, 1.86, 22.4], [6.15, 4.0, 23.1], [4.3, 5.9, 23.37], [3.03, 0.18, 23.77], [7.64, 9.94, 24.27], [2.22, 4.89, 24.19], [9.03, 5.33, 26.02], [9.82, 2.0, 24.43], [0.3, 8.23, 24.56], [3.33, 2.99, 24.28], [8.26, 7.16, 24.99], [4.94, 9.36, 25.92], [5.56, 1.8, 25.35], [0.75, 6.45, 25.6], [0.09, 4.04, 24.7], [8.39, 2.46, 26.15], [2.02, 9.24, 26.33], [5.36, 3.99, 25.39], [3.87, 7.31, 25.82], [6.84, 0.33, 26.21], [3.44, 0.9, 25.7], [5.64, 6.43, 26.58], [3.32, 5.03, 25.97], [4.32, 5.25, 45.18], [2.99, 5.99, 44.63], [1.46, 5.35, 44.6], [0.72, 4.37, 44.56], [6.65, 6.83, 44.51], [5.56, 5.54, 44.11], [3.16, 7.49, 43.83], [4.95, 5.9, 42.49], [4.04, 7.35, 42.32], [5.03, 8.7, 42.02], [2.53, 2.82, 41.86], [3.35, 3.69, 41.71], [4.71, 4.66, 41.32], [2.8, 7.11, 41.14], [4.47, 5.43, 39.79], [3.0, 6.31, 39.62], [1.59, 5.42, 39.28], [0.86, 4.45, 39.12], [6.81, 6.91, 38.96], [5.72, 5.64, 38.61], [3.26, 7.55, 38.44], [4.94, 5.88, 37.09], [4.03, 7.32, 36.92], [5.12, 8.6, 36.57], [2.53, 2.8, 36.41], [3.27, 3.74, 36.26], [4.69, 4.64, 35.92], [2.78, 7.1, 35.74], [4.47, 5.43, 34.39], [3.0, 6.31, 34.22], [1.59, 5.42, 33.88], [0.86, 4.45, 33.72], [6.81, 6.91, 33.56], [5.72, 5.64, 33.21], [3.26, 7.55, 33.04], [4.95, 5.88, 31.7], [4.03, 7.32, 31.52], [5.03, 8.64, 31.12], [2.54, 2.76, 31.04], [3.4, 3.61, 30.94], [4.72, 4.61, 30.55], [2.73, 7.04, 30.41], [4.5, 5.43, 29.05], [3.02, 6.24, 28.91], [1.71, 5.13, 28.68], [0.88, 4.36, 28.31], [7.13, 6.6, 28.74], [5.87, 5.66, 28.0], [3.18, 7.48, 27.8], [7.67, 1.9, 45.18], [6.35, 2.63, 44.63], [4.82, 1.99, 44.6], [4.08, 1.01, 44.56], [10.01, 3.47, 44.51], [8.92, 2.18, 44.11], [6.52, 4.13, 43.83], [8.31, 2.55, 42.49], [7.39, 3.99, 42.32], [8.38, 5.34, 42.02], [5.89, 9.53, 41.86], [6.7, 0.34, 41.71], [8.07, 1.31, 41.32], [6.15, 3.76, 41.14], [7.82, 2.07, 39.79], [6.36, 2.96, 39.62], [4.94, 2.06, 39.28], [4.22, 1.1, 39.12], [0.09, 3.55, 38.96], [9.07, 2.28, 38.61], [6.61, 4.19, 38.44], [8.29, 2.52, 37.09], [7.39, 3.96, 36.92], [8.48, 5.24, 36.57], [5.88, 9.51, 36.41], [6.62, 0.38, 36.26], [8.04, 1.28, 35.92], [6.14, 3.74, 35.74], [7.82, 2.07, 34.39], [6.36, 2.96, 34.22], [4.94, 2.06, 33.88], [4.22, 1.1, 33.72], [0.09, 3.55, 33.56], [9.07, 2.28, 33.21], [6.61, 4.19, 33.04], [8.3, 2.5, 31.68], [7.4, 3.94, 31.52], [8.43, 5.25, 31.21], [5.89, 9.49, 30.98], [6.7, 0.3, 30.82], [8.06, 1.29, 30.46], [6.17, 3.72, 30.34], [7.83, 2.08, 28.9], [6.36, 2.96, 28.79], [5.08, 1.8, 28.56], [4.2, 0.97, 28.6], [10.03, 3.67, 27.86], [9.08, 2.18, 27.65], [6.37, 4.1, 27.55], [0.96, 8.61, 45.18], [9.71, 9.35, 44.63], [8.17, 8.7, 44.6], [7.44, 7.72, 44.56], [3.29, 0.12, 44.51], [2.21, 8.9, 44.11], [9.88, 0.78, 43.83], [1.59, 9.26, 42.49], [0.68, 0.63, 42.32], [1.67, 1.98, 42.02], [9.24, 6.17, 41.86], [10.06, 7.05, 41.71], [1.35, 8.02, 41.32], [9.51, 0.4, 41.14], [1.11, 8.78, 39.79], [9.72, 9.67, 39.62], [8.3, 8.77, 39.28], [7.58, 7.81, 39.12], [3.45, 0.19, 38.96], [2.36, 8.99, 38.61], [9.97, 0.83, 38.44], [1.58, 9.24, 37.09], [0.68, 0.61, 36.92], [1.76, 1.88, 36.57], [9.24, 6.16, 36.41], [9.98, 7.1, 36.26], [1.33, 8.0, 35.92], [9.5, 0.39, 35.74], [1.11, 8.78, 34.39], [9.72, 9.67, 34.22], [8.3, 8.77, 33.88], [7.58, 7.81, 33.72], [3.45, 0.19, 33.56], [2.36, 8.99, 33.21], [9.97, 0.83, 33.04], [1.59, 9.25, 31.68], [0.66, 0.61, 31.5], [1.65, 1.96, 31.14], [9.24, 6.13, 31.08], [10.01, 7.05, 30.96], [1.3, 7.98, 30.54], [9.49, 0.37, 30.33], [1.01, 8.69, 28.98], [9.72, 9.71, 28.76], [8.33, 8.68, 28.46], [7.73, 7.64, 28.62], [3.3, 0.16, 28.54], [2.32, 8.93, 27.91], [9.9, 0.75, 27.54]], "relaxed_positions_A": [[1.05, 0.92, 6.66], [9.02, 9.15, 6.66], [8.55, 3.18, 7.75], [1.53, 6.9, 7.76], [6.21, 7.88, 7.44], [3.87, 2.19, 7.44], [0.0, 10.07, 7.48], [3.35, 7.79, 7.93], [6.72, 2.29, 7.93], [1.94, 2.8, 7.36], [8.13, 7.27, 7.37], [0.87, 9.04, 8.45], [9.2, 1.03, 8.45], [7.61, 5.08, 8.57], [2.47, 5.0, 8.57], [6.78, 9.98, 9.08], [3.29, 0.09, 9.08], [4.93, 6.88, 9.01], [5.15, 3.19, 9.02], [8.15, 8.01, 9.37], [1.92, 2.06, 9.37], [9.56, 3.5, 9.68], [0.52, 6.58, 9.69], [4.96, 1.32, 9.95], [5.11, 8.76, 9.95], [3.22, 6.86, 10.6], [6.86, 3.22, 10.6], [9.92, 8.38, 10.62], [0.15, 1.69, 10.62], [2.03, 5.13, 10.64], [8.04, 4.95, 10.64], [2.48, 9.91, 11.04], [7.59, 0.16, 11.04], [6.05, 5.95, 11.48], [4.03, 4.12, 11.48], [3.28, 8.24, 12.27], [6.79, 1.83, 12.27], [1.34, 2.56, 12.28], [8.73, 7.51, 12.28], [5.04, 5.04, 12.42], [8.73, 2.56, 12.55], [1.34, 7.51, 12.55], [6.79, 8.24, 12.56], [3.28, 1.83, 12.56], [5.99, 4.08, 13.37], [4.08, 5.99, 13.37], [2.48, 0.13, 13.76], [7.59, 9.94, 13.76], [1.83, 4.89, 14.18], [8.24, 5.18, 14.18], [9.92, 1.76, 14.24], [0.15, 8.31, 14.24], [3.05, 3.05, 14.4], [7.02, 7.02, 14.4], [4.9, 8.73, 14.89], [5.17, 1.34, 14.89], [9.94, 6.38, 14.98], [0.13, 3.69, 14.98], [8.08, 1.99, 15.46], [1.99, 8.08, 15.46], [4.89, 3.28, 15.62], [5.18, 6.79, 15.62], [6.86, 0.15, 15.69], [3.21, 9.92, 15.69], [7.51, 4.9, 16.11], [2.56, 5.17, 16.11], [0.95, 0.95, 16.5], [9.12, 9.12, 16.5], [8.31, 3.21, 17.31], [1.76, 6.86, 17.31], [6.38, 7.59, 17.32], [3.69, 2.48, 17.32], [0.0, 0.0, 17.45], [3.69, 7.59, 17.58], [6.38, 2.48, 17.58], [1.76, 3.21, 17.6], [8.31, 6.86, 17.6], [0.95, 9.12, 18.4], [9.12, 0.95, 18.4], [7.51, 5.17, 18.79], [2.56, 4.9, 18.79], [6.86, 9.92, 19.21], [3.21, 0.15, 19.21], [4.89, 6.79, 19.28], [5.18, 3.28, 19.28], [8.08, 8.08, 19.44], [1.99, 1.99, 19.44], [9.94, 3.69, 19.93], [0.13, 6.38, 19.93], [4.9, 1.34, 20.01], [5.17, 8.73, 20.01], [3.05, 7.02, 20.5], [7.02, 3.05, 20.5], [9.92, 8.31, 20.66], [0.15, 1.76, 20.66], [1.83, 5.18, 20.73], [8.24, 4.89, 20.73], [2.47, 9.86, 21.14], [7.63, 0.17, 21.13], [6.05, 6.04, 21.35], [4.11, 4.15, 21.38], [3.47, 8.27, 22.28], [6.74, 1.79, 22.29], [1.29, 2.49, 22.4], [9.01, 7.76, 22.56], [5.17, 5.04, 22.29], [8.67, 2.41, 22.75], [1.64, 7.51, 22.98], [7.15, 8.03, 23.41], [3.27, 1.85, 22.39], [6.18, 4.04, 23.1], [4.28, 5.91, 23.35], [2.97, 0.17, 23.77], [7.64, 9.96, 24.25], [2.22, 4.86, 24.16], [9.07, 5.35, 26.01], [9.81, 1.99, 24.45], [0.3, 8.25, 24.52], [3.33, 2.98, 24.26], [8.28, 7.18, 24.97], [4.93, 9.35, 25.86], [5.57, 1.79, 25.33], [0.77, 6.47, 25.56], [0.07, 4.04, 24.69], [8.39, 2.46, 26.14], [2.02, 9.24, 26.33], [5.36, 3.98, 25.39], [3.84, 7.29, 25.81], [6.82, 0.32, 26.19], [3.43, 0.88, 25.69], [5.62, 6.41, 26.56], [3.3, 5.02, 25.94], [4.33, 5.26, 45.18], [3.0, 6.0, 44.63], [1.47, 5.35, 44.6], [0.73, 4.37, 44.57], [6.66, 6.84, 44.51], [5.57, 5.55, 44.11], [3.17, 7.5, 43.84], [4.96, 5.91, 42.49], [4.05, 7.36, 42.33], [5.04, 8.71, 42.03], [2.54, 2.83, 41.86], [3.36, 3.7, 41.71], [4.72, 4.67, 41.32], [2.8, 7.12, 41.14], [4.47, 5.43, 39.79], [3.01, 6.32, 39.62], [1.59, 5.42, 39.29], [0.87, 4.46, 39.13], [6.81, 6.92, 38.96], [5.72, 5.64, 38.61], [3.26, 7.55, 38.44], [4.94, 5.89, 37.09], [4.04, 7.33, 36.92], [5.13, 8.61, 36.57], [2.53, 2.81, 36.42], [3.28, 3.75, 36.26], [4.7, 4.65, 35.92], [2.79, 7.11, 35.75], [4.47, 5.43, 34.39], [3.01, 6.32, 34.22], [1.59, 5.42, 33.88], [0.87, 4.46, 33.73], [6.81, 6.92, 33.56], [5.72, 5.64, 33.21], [3.26, 7.55, 33.04], [4.96, 5.89, 31.7], [4.03, 7.32, 31.52], [5.03, 8.66, 31.11], [2.54, 2.78, 31.04], [3.4, 3.63, 30.94], [4.73, 4.62, 30.54], [2.74, 7.04, 30.42], [4.5, 5.43, 29.04], [3.02, 6.24, 28.92], [1.7, 5.14, 28.68], [0.87, 4.36, 28.31], [7.11, 6.6, 28.73], [5.87, 5.66, 27.99], [3.17, 7.47, 27.79], [7.68, 1.91, 45.18], [6.36, 2.64, 44.63], [4.82, 2.0, 44.6], [4.09, 1.02, 44.57], [10.01, 3.48, 44.51], [8.93, 2.19, 44.11], [6.53, 4.14, 43.84], [8.32, 2.56, 42.49], [7.4, 4.0, 42.33], [8.39, 5.35, 42.03], [5.9, 9.54, 41.86], [6.71, 0.35, 41.71], [8.07, 1.31, 41.32], [6.16, 3.77, 41.14], [7.83, 2.08, 39.79], [6.37, 2.97, 39.62], [4.95, 2.07, 39.29], [4.23, 1.11, 39.13], [0.1, 3.56, 38.96], [9.08, 2.29, 38.61], [6.62, 4.2, 38.44], [8.3, 2.53, 37.09], [7.4, 3.97, 36.92], [8.49, 5.25, 36.57], [5.89, 9.52, 36.42], [6.63, 0.39, 36.26], [8.05, 1.29, 35.92], [6.15, 3.75, 35.75], [7.83, 2.08, 34.39], [6.37, 2.97, 34.22], [4.95, 2.07, 33.88], [4.23, 1.11, 33.73], [0.1, 3.56, 33.56], [9.08, 2.29, 33.21], [6.62, 4.2, 33.04], [8.3, 2.51, 31.67], [7.4, 3.95, 31.52], [8.43, 5.26, 31.19], [5.89, 9.5, 30.97], [6.7, 0.31, 30.82], [8.07, 1.29, 30.46], [6.17, 3.72, 30.33], [7.84, 2.08, 28.9], [6.37, 2.96, 28.78], [5.07, 1.82, 28.54], [4.21, 0.97, 28.58], [10.04, 3.66, 27.84], [9.08, 2.18, 27.65], [6.36, 4.1, 27.54], [0.97, 8.62, 45.18], [9.72, 9.35, 44.63], [8.18, 8.71, 44.6], [7.45, 7.73, 44.57], [3.3, 0.13, 44.51], [2.21, 8.9, 44.11], [9.88, 0.79, 43.84], [1.6, 9.27, 42.49], [0.69, 0.64, 42.33], [1.68, 1.99, 42.03], [9.25, 6.18, 41.86], [10.07, 7.06, 41.71], [1.36, 8.03, 41.32], [9.52, 0.41, 41.14], [1.12, 8.79, 39.79], [9.73, 9.68, 39.62], [8.31, 8.78, 39.29], [7.58, 7.82, 39.13], [3.46, 0.2, 38.96], [2.37, 9.0, 38.61], [9.98, 0.84, 38.44], [1.59, 9.24, 37.09], [0.69, 0.62, 36.92], [1.77, 1.89, 36.57], [9.25, 6.16, 36.42], [9.99, 7.11, 36.26], [1.34, 8.01, 35.92], [9.51, 0.4, 35.75], [1.12, 8.79, 34.39], [9.73, 9.68, 34.22], [8.31, 8.78, 33.88], [7.58, 7.82, 33.73], [3.46, 0.2, 33.56], [2.37, 9.0, 33.21], [9.98, 0.84, 33.04], [1.6, 9.26, 31.68], [0.66, 0.61, 31.5], [1.65, 1.97, 31.13], [9.24, 6.14, 31.08], [10.01, 7.06, 30.97], [1.31, 7.99, 30.54], [9.5, 0.38, 30.33], [1.02, 8.7, 28.98], [9.73, 9.71, 28.76], [8.33, 8.69, 28.47], [7.73, 7.65, 28.61], [3.32, 0.15, 28.52], [2.32, 8.93, 27.9], [9.9, 0.75, 27.53]], "largest_force_eV_per_A": 0.061}, "notes_on_the_results": {"warnings": ["The joined cell has rearranged, moving an atom of O in Bi₁₂SiO₂₀ by 2.4 Å, and another search could end elsewhere.", "Alone, the slab of Bi₁₂SiO₂₀ has rearranged, moving an atom of O by 1.9 Å. Its bare levels are that slab's, and the work is measured against it.", "The method joins the film to the table's slab again only where under 0.5 J/m² of work is left, so this joined cell is the search's own, and may not be the lowest. A lower one would have a higher work, and could have another line-up and dipole.", "The comparison with measurements had each search's own bare slabs and joined cell, so it doesn't test a work that is found this way.", "The comparison with measurements had no search of the whole zone, and took every spin–orbit shift from r²SCAN, so it doesn't test how the edges of Bi₁₂SiO₂₀ are found here."], "why_null": "Values of bare_ionisation_energy_eV, bare_electron_affinity_eV and interface_dipole_eV that aren't known to be sound are left out."}, "run_times": ["structure search with the learned potential PET-MAD and D3 (279 atoms): 2,309 s on 16 vCPUs (AMD EPYC).", "r²SCAN+rVV10 potentials and edges of a bulk crystal in our DFT code, 2 runs (14 to 33 atoms): 5 to 11 s each on 16 vCPUs (AMD EPYC).", "HSE06 band edges of a bulk crystal in our DFT code (33 atoms): 18 s on 60 vCPUs (AMD EPYC).", "HSE06 band edges of a bulk crystal in our DFT code (14 atoms): 16 s on 16 vCPUs (AMD EPYC).", "r²SCAN+rVV10 relaxation of a slab in our DFT code, 5 runs (132 to 279 atoms): 133 to 844 s each on 16 vCPUs (Intel Xeon).", "r²SCAN+rVV10 single point of a slab in our DFT code, 5 runs (132 to 279 atoms): 80 to 225 s each on 16 vCPUs (Intel Xeon).", "r²SCAN+rVV10 single point of the table's slab in our DFT code (132 atoms): 56 s on 16 vCPUs (AMD EPYC).", "HSE06 band edges of Bi₁₂SiO₂₀, at listed points and over the zone, in our DFT code (33 atoms): 38 s on 16 vCPUs (AMD EPYC).", "HSE06 band edges of Bi₁₂SiO₂₀ over the zone, without and with spin–orbit coupling, each started from r²SCAN, in our DFT code (33 atoms): 369 s on 16 vCPUs (Intel Xeon).", "HSE06 band edges of Si₂CN₄, at listed points and over the zone, in our DFT code (14 atoms): 15 s on 16 vCPUs (Intel Xeon)."]}